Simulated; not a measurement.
{"formula": "GaTi3VSe8", "space_group": "R3m", "property": "Bader charges", "method": {"name": "r²SCAN, with Bader's analysis of the density", "program": "our DFT code", "known_error": "In our tests on over 100 crystals, our DFT code's and VASP's mean charges of an element differed by 0.01 e in the median, and by about 0.3 e at most, in perchlorates, where our DFT code's match a calculation with all the electrons."}, "notes": ["A Bader charge is not an oxidation state: in a salt it's usually smaller, and in an alloy it also counts how the atoms share the space.", "Our own script averages the atoms' charges, and gives any maximum of the density on a bond between two like atoms of a non-metal or metalloid to those atoms.", "Electrons between the atoms, as in an electride, count as an atom's unless the density has a maximum there.", "The remaining notes are on the crystal's structure and ground state.", "r²SCAN can give a metal moments that are too large, or that the real one lacks, and can choose the wrong order."], "caution": "The crystal's structure or ground state is in some doubt; see the notes after the results.", "structure": {"cell": {"a": 7.385, "c": 18.069}, "sites": [["Ga", "3a", 0, 0, 0], ["Ti", "9b", 0.1484, 0.8516, 0.4616], ["V", "3a", 0, 0, 0.6036], ["Se", "3a", 0, 0, 0.3698], ["Se", "3a", 0, 0, 0.8649], ["Se", "9b", 0.1517, 0.8483, 0.705], ["Se", "9b", 0.1603, 0.8397, 0.2019]], "relaxed_in": "r²SCAN", "starting_structure": "a guess, made by putting other elements into another crystal's structure, and relaxing or resizing it with learned potentials"}, "values": {"mean_charges_e": {"Ga": 1.08, "Ti": 1.67, "V": 1.3, "Se": -0.92}, "mean_basin_volumes_Å3": {"Ga": 15.0, "Ti": 10.0, "V": 11.1, "Se": 28.6}}, "ground_state": {"method": "r²SCAN", "program": "our DFT code", "energy_above_hull_meV_per_atom": 0, "magnetic_order": "ferromagnetic", "kind_of_order_is_decided_in_this_method": false}, "notes_on_the_results": {"notes": ["The remaining notes are on the crystal's structure and ground state.", "The magnetic order is undecided, since the lowest states are too close to rank with confidence.", "The V ions lie on a symmetry axis and, by a rough count from the net moment, may have their d level partly filled. Uniform strains that split it led to no clearly lower state, but no run started from a Jahn–Teller distortion that alternates from ion to ion. So r²SCAN could have missed a gap that needs such a distortion, or an order of the orbitals or charges.", "The ground state's bands, in r²SCAN, touch or overlap only slightly, and that functional can close a real gap."]}, "run_times": {"this_property": ["Our DFT code, r²SCAN single point with Bader charges (13 atoms, 400 k-points, spin-polarised): 68 s on 16 vCPUs (AMD EPYC)."]}}